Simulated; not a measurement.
{"formula": "RhPtGa", "space_group": "Pnma", "property": "magnetic ground state among collinear orders", "method": {"name": "r²SCAN", "program": "dft", "known_error": "On metals with no moment on V to Ni or in an f shell in our tests, it told rightly whether a magnet has a net moment or is an antiferromagnet in 4 of 7, gave moments to 7 of 18 that have no magnetic order, and made weak magnets' moments several times too large. Its competing phases and elements may have used any of our builds. Put on one zero, their energies agreed within 0.13 meV per atom in nine of ten, but about one magnetic run in fifty ended in another state."}, "notes": ["The moments are spins alone, and a site's is that within a sphere whose radius is about 0.4 of its atom's shortest bond.", "The values with spin–orbit coupling rest on a further run, with no atom moved and the spins started along c. All the others leave it out."], "caution": "Some of these results are doubtful; see the notes after them.", "structure": {"cell": {"a": 5.44, "b": 4.054, "c": 7.778}, "sites": [["Rh", "4c", 0.0388, 0.25, 0.216], ["Pt", "4c", 0.1667, 0.25, 0.5682], ["Ga", "4c", 0.1893, 0.25, 0.8965]], "relaxed_in": "r²SCAN", "starting_structure": "a guess, made by putting other elements into another crystal's structure, and relaxing or resizing it with learned potentials"}, "values": {"magnetic_order": "ferromagnetic", "kind_of_order_is_decided_in_this_method": true, "net_moment_μB_per_formula_unit": 0.32, "magnetisation_T": 0.087, "site_moments_μB": {"Rh": 0.26, "Pt": 0.09}, "spin_polarisation_at_fermi_level_percent": -10, "with_spin_orbit": {"sizes_of_spin_moments_μB": {"Rh": 0.22}, "net_spin_moment_μB_per_formula_unit": 0.27}, "without_it_on_the_same_k_points": {"sizes_of_spin_moments_μB": {"Rh": 0.29}, "net_spin_moment_μB_per_formula_unit": 0.35}, "list_of_orders": [{"order": "parallel spins", "energy_meV_per_magnetic_atom": 0}, {"order": "no moments", "energy_meV_per_magnetic_atom": 7.4}]}, "ground_state": {"method": "r²SCAN", "program": "dft", "energy_above_hull_meV_per_atom": 0}, "notes_on_the_results": {"notes": ["By their coarse meshes of k-points, the list's energies can be several meV off.", "The polarisation is averaged over about 0.1 eV, and is negative since it favours the minority spin.", "DFT often gives a metal weak moments that the real one lacks, so this one's may not be real.", "This is the lowest state found from seven collinear starts. The list's distances and energies, per Rh, are from rougher runs with fewer k-points, on the structure relaxed from parallel spins. With the full k-points, and relaxed only where that promised a gain, the best other state lies 7.6 meV per Rh higher.", "Spin–orbit coupling takes the ground state's density of states at the Fermi level from 0.51 to 0.61 per eV per atom."]}}